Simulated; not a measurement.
{"formula": "FrAlBr4", "space_group": "Pnma", "property": "orbital make-up of the electronic states", "method": {"name": "r²SCAN+rVV10, with Löwdin's projections of the states", "program": "our DFT code", "known_error": "In our tests on 61 crystals, our DFT code and VASP agreed within 0.05 eV on a centre and 1 point on a share nine times in ten, but another choice of orbitals often changes a share by 10 to 60% of itself, and typically moves a centre by 0.1 eV, or by 0.3 for an early metal's d and 0.7 for a metal's p."}, "notes": ["Our DFT code projects the states on free atoms' orbitals, made orthogonal by Löwdin's method, and our own script averages over energy, so counts and shares are approximate.", "A shell's centre is the mean energy of the middle 80% of its filled states, over all its element's atoms, and its marks are the means around their 10% and 90% points. Its count includes its share of the bonds, so a formally empty shell has one too.", "Energies are from the valence-band top, and states are counted down to −17 eV. A shell may have gaps between its marks, so its centre is a mean and needn't be a level. Weight in a distant band can pull a mark far out, and the centre too.", "The shares of the highest filled and the lowest empty state are means over any states that are degenerate with them. Those within 0.3 eV can differ, since a flatter band nearby can outweigh that state.", "These states are calculated without spin–orbit coupling, which would split Br 4p.", "The remaining notes are on the crystal's structure and ground state.", "Nearly all the compounds of Fr from which the hull is built are copies of like elements' compounds, so a missing competing phase is likelier than usual.", "The gap of a halide in r²SCAN+rVV10 is typically 25 to 35% too narrow, by our tests."], "caution": "Some of these results are doubtful; see the notes after them.", "values": {"filled_shells": {"Al 3p": {"electrons_per_atom": 1.6, "centre_eV": null, "lower_mark_eV": null, "upper_mark_eV": -1.8}, "Br 4p": {"electrons_per_atom": 5.5, "centre_eV": -1.15, "lower_mark_eV": -3.0, "upper_mark_eV": -0.2}}, "shares_within_0.3_eV_of_the_valence_band_top_percent": {"Br 4p": 99, "the rest": 1}, "shares_within_0.3_eV_of_the_conduction_band_bottom_percent": {"Br 4p": 12, "Al 3p": 1, "the rest": 87}, "shares_of_the_highest_filled_state_percent": {"Br 4p": 100}, "shares_of_the_lowest_empty_state_percent": {"Br 4p": 9, "the rest": 91}}, "structure": {"cell": {"a": 12.301, "b": 7.425, "c": 9.816}, "sites": [["Fr", "4c", 0.1801, 0.25, 0.1727], ["Al", "4c", 0.0744, 0.25, 0.694], ["Br", "4c", 0.2271, 0.25, 0.5577], ["Br", "4c", 0.415, 0.25, 0.9283], ["Br", "8d", 0.0832, 0.0009, 0.8346]], "relaxed_in": "r²SCAN+rVV10", "starting_structure": "a guess, made by putting other elements into another crystal's structure, with its cell estimated from like compounds, by learned potentials and a fit to DFT's volumes"}, "ground_state": {"method": "r²SCAN+rVV10", "program": "our DFT code", "energy_above_hull_meV_per_atom": 0, "magnetic_order": "none"}, "notes_on_the_results": {"notes": ["Part of Al 3p lies far down, among the s bands, which pull its lower mark down to −13.5 eV, and can pull its centre too, which comes out at −6.13 eV, so neither is given as a value.", "The rest of the states lies in shells that aren't named, such as most elements' outer s, or in no orbital, as between the atoms. At the conduction-band bottom it is so large that the named shells are a poor description. Most metals' empty p shells aren't projected on, so their neighbours' counts and shares take in part of that weight."]}, "run_times": {"this_property": ["Our DFT code, r²SCAN+rVV10 single point with density of states (24 atoms, 36 k-points, 240-point k-mesh for the density of states): 1.9 min on 16 vCPUs (Intel Xeon)."]}}